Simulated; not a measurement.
{"series": "The size of Mn on a site of Ge in crystals with a gap, at the charge -1", "what_changes": "the host", "about": "These values are gathered from the members' own records, and the series may have further members that aren't given here. A pair of members is compared in the methods that have both. The methods disagree on it if two put it in opposite orders, each by more than any stated margin, and it's otherwise too close to tell if one is within that margin. Signs are counted likewise. A percentage is null where the mean size is within the margin. Agreement between methods doesn't show that they're right.", "quantities": [{"quantity": "the relaxation volume with the Fermi level tied to the valence band's edge, in Å³", "methods_and_checks": ["Plane-wave PAW DFT, from supercells' stresses, with each method on its own lattice. Against measurements, and as a share of their mean size, HSE06 missed the volumes of 12 dopants in Si, Ge, GaAs and diamond by 20% on average, the pressure shifts of 16 levels in Si, Ge, GaAs and InP by 19%, and the traceless dipoles of 6 defects in Si and diamond by 26%, with every clear sign right. Most of those levels' shifts are largely the band's own. No other host was checked, and so no oxide or nitride."], "members": [{"member": "germanium", "note": "This volume may depend on the supercell."}, {"member": "rutile GeO2", "HSE06": 5.8, "DD-r²SCAN": 5.7, "r²SCAN": 5.8}]}]}